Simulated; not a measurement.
{"formula": "Sb2OSe2", "space_group": "C2/m", "property": "effective masses", "method": {"name": "r²SCAN+rVV10 without spin–orbit coupling or phonons, as the bare bands' conductivity masses, averaged over each edge's carriers at 300 K", "program": "The DFT code and BoltzTraP2 26.3.1", "known_error": "In our tests against HSE06 with spin–orbit coupling, r²SCAN's mean masses were 8% off for the electrons of 12 semiconductors and 13% off for the holes of nine, which were mostly too light."}, "notes": ["The layers lie in the bc plane.", "A carrier's mass is the harmonic mean over directions.", "The distance to the next band is the least at one k-point, among the states within 0.1 eV of the edge.", "Spin–orbit coupling on its heavy atoms can change the masses markedly.", "Coordinates of k are in the reciprocal axes of the conventional cell.", "The remaining notes are on the crystal's structure and ground state.", "Without spin–orbit coupling, a narrow gap in r²SCAN+rVV10 of a compound of Sb, Te, Hg or Tl can be too wide as well as too narrow."], "structure": {"cell": {"a": 11.375, "b": 4.107, "c": 10.526, "beta": 103.52}, "sites": [["Sb", "4i", 0.1144, 0, 0.3786], ["Sb", "4i", 0.2009, 0, 0.8713], ["O", "4i", 0.2586, 0, 0.0677], ["Se", "4i", 0.3462, 0, 0.4129], ["Se", "4i", 0.4131, 0, 0.8119]], "relaxed_in": "r²SCAN+rVV10", "starting_structure": "a guess, made by putting other elements into another crystal's structure, and relaxing or resizing it with learned potentials"}, "values": {"electron_mass_mₑ": 0.4, "electron_masses_by_direction_mₑ": {"along a": 0.14, "normal to the ab plane": 4.6, "along b": 5.1}, "electron_mass_within_layers_mₑ": 2.5, "electron_density_of_states_mass_mₑ": 1.2, "effective_density_of_conduction_states_at_300_K_per_cm3": 3.3e+19, "conduction_bottom_at": "zone-boundary point k = (1, 0, −0.5)", "distance_to_the_next_conduction_band_eV": 0.54, "hole_mass_mₑ": 1.2, "hole_masses_by_direction_mₑ": {"at 19° from the normal to the ab plane": 0.79, "along b": 0.98, "at 19° from a": 4.8}, "hole_mass_within_layers_mₑ": 1.0, "hole_density_of_states_mass_mₑ": 4.0, "effective_density_of_valence_states_at_300_K_per_cm3": 2e+20, "valence_top_at": "near k = (0.87, 0.27, −0.47)", "distance_to_the_next_valence_band_eV": 0.06}, "ground_state": {"method": "r²SCAN+rVV10", "program": "dft", "energy_above_hull_meV_per_atom": 6, "magnetic_order": "none"}, "notes_on_the_results": {"notes": ["The remaining notes are on the crystal's structure and ground state.", "The crystal's relaxation began in space group P-1 with 20 atoms in the primitive cell, and ended within 0.03 Å of the higher symmetry of space group C2/m."]}, "run_times": {"this_property": ["r²SCAN+rVV10 single point with band energies, 6 runs (10 atoms, 48 k-points): from 4 s (bands at 58 k-points) to 24 s (bands at 275 k-points) on 16 vCPUs, summing to 82 s.", "r²SCAN+rVV10 single point with band energies (10 atoms, 48 k-points, bands at 1 k-point): 14 s on 4 vCPUs (Intel Xeon).", "BoltzTraP2, band interpolation and Boltzmann transport (10 atoms, 4 bands, 703 irreducible k-points): 20 s on 4 vCPUs (Intel Xeon).", "Together these used 24 vCPU-minutes."]}}